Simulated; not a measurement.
{"material": "amorphous Si₁₈Se₆₁.₅Te₂₀.₅", "family": "chalcogenide glasses", "design": {"Ge": 0, "As": 0, "Sb": 0, "Si": 18, "Ga": 0, "chalcogens": {"Se": 75, "Te": 25}}, "nominal_atomic_percent": {"Si": 18, "Se": 61.5, "Te": 20.5}, "method": "One small cell of this glass, which a learned potential quenched from the melt. r²SCAN-D3 in the DFT code relaxed the atoms without spin, in a cell whose volume the potential had set, and HSE06 was run on the result. A gap lies between a cell's highest filled and lowest empty levels at Γ. The gap without tail states leaves about four orbitals per hundred atoms out of each band. The formation energy is from the elements' crystals, with no correction. The quench is many orders of magnitude faster than any real melt's, and the glass has no hydrogen or pores, so a deposited film may be denser or lighter. This composition may crystallise or unmix when it is really melted. In tests r²SCAN-D3 lowered the potential's resting cells by 20 to 75 meV/atom, so the potential's structures are approximate.", "check_against_measurements": "None of these values has been checked against measurements.", "atoms_in_the_cell": {"Se": 48, "Si": 14, "Te": 16}, "shows_crystalline_order": false, "formation_energy_ev_per_atom": -0.194, "r2scan_gap_ev": 1.265, "r2scan_gap_without_tail_states_ev": 1.746, "hse06_gap_ev": 1.763, "hse06_gap_without_tail_states_ev": 2.317, "relaxation": {"converged": true, "steps": 63, "energy_change_ev": -2.368, "largest_force_left_ev_per_angstrom": 0.04}, "structure_from_the_learned_potential": {"cubic_cell_side_angstrom": 13.752, "positions_angstrom": {"Se": [[3.298, 5.779, 11.963], [1.569, 0.884, 10.225], [8.586, 10.399, 8.986], [8.662, 3.842, 4.269], [11.239, 3.453, 1.714], [2.878, 8.139, 4.875], [3.819, 1.031, 3.583], [3.913, 10.852, 2.944], [12.149, 11.786, 12.271], [5.261, 7.922, 1.688], [2.355, 5.728, 1.965], [2.656, 2.583, 13.727], [8.828, 6.943, 1.689], [6.246, 1.901, 6.262], [1.667, 4.906, 5.55], [8.773, 0.75, 1.738], [5.971, 4.557, 0.826], [1.026, 2.272, 1.696], [13.153, 7.216, 3.593], [11.92, 4.396, 6.037], [12.651, 1.66, 12.352], [0.596, 1.752, 6.539], [7.119, 7.249, 12.161], [4.182, 12.026, 12.7], [10.615, 5.505, 9.246], [7.681, 9.475, 12.803], [7.683, 4.365, 11.014], [4.934, 1.927, 11.628], [4.472, 6.07, 7.716], [9.168, 2.32, 7.557], [7.424, 1.83, 4.217], [13.603, 5.066, 13.237], [10.105, 10.564, 1.62], [12.341, 13.51, 1.813], [11.293, 8.251, 13.006], [0.03, 7.777, 7.281], [7.491, 9.77, 4.656], [11.132, 0.995, 4.742], [0.261, 4.288, 9.24], [3.632, 2.967, 8.346], [10.017, 4.384, 11.227], [5.573, 13.306, 0.346], [4.702, 13.095, 8.798], [9.351, 0.224, 13.222], [11.189, 1.8, 8.68], [5.218, 5.118, 4.307], [0.179, 10.129, 1.25], [4.549, 0.315, 5.7]], "Si": [[11.89, 10.242, 0.206], [9.388, 8.769, 0.415], [10.241, 2.912, 5.61], [0.909, 7.041, 5.291], [10.859, 1.338, 2.507], [11.612, 13.69, 13.424], [2.097, 4.797, 13.633], [6.829, 6.658, 0.601], [13.065, 3.029, 0.395], [3.771, 1.205, 9.797], [11.971, 3.901, 8.279], [4.616, 5.788, 2.198], [1.426, 2.437, 8.568], [3.606, 6.105, 5.586]], "Te": [[7.842, 7.804, 6.258], [1.383, 13.065, 6.476], [13.357, 11.788, 8.172], [8.808, 12.454, 7.51], [1.644, 10.702, 9.649], [5.74, 11.682, 10.692], [0.515, 8.57, 10.926], [10.935, 9.392, 9.236], [2.345, 12.856, 2.76], [7.173, 1.938, 10.373], [2.688, 8.181, 12.561], [13.16, 9.776, 3.673], [9.444, 11.371, 5.057], [6.215, 11.694, 2.241], [11.358, 8.383, 6.697], [5.641, 8.339, 7.836]]}}, "structure_relaxed_by_dft": {"cubic_cell_side_angstrom": 13.752, "positions_angstrom": {"Se": [[3.109, 5.763, 11.841], [1.867, 0.698, 10.734], [9.418, 10.901, 8.937], [8.775, 3.998, 4.457], [11.395, 3.364, 2.132], [2.479, 8.051, 4.901], [3.758, 1.068, 3.573], [4.254, 11.016, 3.475], [12.6, 11.939, 12.342], [5.459, 8.216, 1.631], [2.357, 6.174, 1.863], [2.741, 2.774, 0.267], [8.968, 6.783, 0.959], [5.926, 2.278, 5.891], [1.552, 4.699, 5.473], [8.855, 0.574, 1.877], [5.886, 4.833, 0.762], [1.151, 2.456, 1.985], [12.839, 6.954, 3.616], [11.723, 4.174, 6.403], [12.748, 1.719, 12.619], [13.298, 0.819, 7.734], [6.658, 7.64, 11.897], [4.656, 11.656, 12.313], [10.736, 5.905, 9.438], [7.778, 9.601, 12.613], [7.538, 4.742, 10.922], [4.906, 2.233, 11.541], [4.041, 6.083, 7.763], [8.745, 2.237, 7.718], [7.257, 2.343, 3.855], [13.539, 5.085, 13.501], [10.186, 10.454, 1.203], [12.416, 13.404, 2.072], [11.556, 8.367, 12.509], [13.436, 7.262, 7.353], [7.92, 8.077, 4.731], [10.749, 0.753, 4.966], [13.722, 3.897, 9.702], [3.029, 2.61, 8.065], [9.736, 5.239, 11.466], [5.185, 13.191, 0.332], [5.014, 13.386, 8.72], [9.558, 0.132, 13.396], [10.517, 2.073, 9.308], [5.169, 5.462, 4.276], [0.237, 9.941, 1.327], [5.0, 0.222, 5.445]], "Si": [[12.141, 10.195, 0.029], [9.602, 8.689, 13.643], [10.042, 2.732, 5.887], [0.613, 6.778, 5.313], [10.883, 1.21, 2.743], [11.823, 13.642, 13.631], [2.085, 4.955, 13.708], [6.763, 6.89, 0.318], [13.134, 3.043, 0.673], [3.833, 1.295, 9.76], [11.67, 3.95, 8.699], [4.618, 6.147, 2.156], [1.034, 1.973, 9.014], [3.398, 6.075, 5.573]], "Te": [[7.851, 7.304, 7.12], [1.168, 13.464, 6.092], [1.215, 10.813, 6.749], [7.883, 11.678, 7.004], [2.604, 10.588, 9.126], [6.383, 12.244, 10.574], [0.743, 9.105, 10.584], [11.809, 11.063, 7.996], [2.497, 12.699, 2.898], [7.392, 2.117, 11.049], [2.477, 8.213, 12.419], [12.875, 9.51, 3.685], [9.019, 10.442, 4.903], [6.315, 11.888, 2.101], [11.488, 8.773, 6.468], [5.392, 8.253, 7.819]]}}, "run_times": ["a learned potential's quench at 0.5 K/ps in LAMMPS, 4 melts to a run, 4 runs (400 atoms): 6,059 to 6,070 s each on 4 vCPUs (Intel Xeon).", "a learned potential's quench of 6 small cells in LAMMPS (78 atoms): 230 s on 4 vCPUs (AMD EPYC).", "r²SCAN-D3 relaxation, 6 runs (78 atoms): 178 to 539 s each on 16 vCPUs (AMD EPYC, Intel Xeon).", "r²SCAN-D3 single point, 6 runs (78 atoms): 9 to 22 s each on 16 vCPUs (AMD EPYC, Intel Xeon).", "HSE06 single point, 6 runs (78 atoms): 36 to 51 s each on 16 vCPUs (AMD EPYC, Intel Xeon)."]}